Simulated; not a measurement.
{"material": "Pmn2₁ Cu₂HgSiSe₄(110) on I4/mmm Bi₂O₂Se(112)", "family": "junctions of semiconductors and insulators", "design": {"substrate": "Bi2O2Se", "film": "Cu2HgSiSe4", "fit": 1}, "method": "One abrupt interface between two stoichiometric slabs in vacuum, at 0 K, with the film strained to the substrate. Indices are on the axes of each space group's standard setting. Each crystal was relaxed beforehand in r²SCAN+rVV10 in VASP. The learned potential PET-MAD ranked its faces and endings, and with D3 chose the arrangement, and but for magnetic metals and some other magnets set the film's thinning and inner displacements and each slab's far face, which DFT holds as they are. r²SCAN+rVV10 in our DFT code (PAW, 480 eV, dipole correction) relaxed up to 6 Å on each side of the interface, and the same atoms of each slab alone, for up to three pairs of endings. The values are those of the pair with the highest work of separation less the cost of its two cuts, which is the potential's less what the bare slabs gain in DFT. Band edges are those of the unstrained bulk crystals in HSE06, plus any spin–orbit shift, lined up by the atoms' potentials in each slab's middle, and followed to the interface along any field there. The spin–orbit shifts of Bi₂O₂Se and Cu₂HgSiSe₄ are HSE06's own, on that build. They're how far the whole zone's edges move, against the mean potential, when the coupling is turned on.", "check_against_measurements": {"summary": "The valence offsets were compared with published measurements on 103 pairs, whatever face was measured, and the conduction offsets on 40, many of them derived from measured gaps. They were 0.91 and 0.93 eV off (root mean square). Half of the valence offsets were within 0.38 eV, but 19 missed by over 1 eV, and the worst by 3.9 eV. Sorted afterwards, those with a face that is said to be made neutral by a partly filled plane, or with a warning of a field, did no better than predicting no change, and those with a gap of over 6 eV were about 1.2 eV off. The work and the dipole are unchecked. About a fifth of the library was added after this comparison: most of its magnets, ordered alloys and semimetals, every crystal of over 24 atoms, and those with Pr, Nd or a noble gas.", "properties": {"valence offset": {"bar": "missed, with a mean error in a change of 0.92 eV, against a bar of 0.35 and 1.76 for predicting no change", "least_change_taken_as_resolved": "0.95 eV"}, "conduction offset": {"bar": "missed, with a mean error in a change of 0.70 eV, against a bar of 0.35 and 1.42 for predicting no change", "least_change_taken_as_resolved": "0.95 eV"}}}, "known_limit": "Our DFT code often warns that a k-mesh, which is shifted off Γ, lacks the crystal's symmetry. For 107 bulk crystals with that warning, the HSE06 gaps were within 0.1 eV of VASP's. Its effect on the slabs is untested.", "warnings": ["Nothing tests how far the two crystals would react in time, or whether this interface could be grown. Other faces, endings or oxygen contents can give very different values."], "caution": "Some of these results are doubtful; see the notes after them.", "substrate": {"formula": "Bi2O2Se", "space_group": "I4/mmm", "lattice_lengths_A": [3.884, 3.884, 12.224], "face": "(112)", "cells_in_the_ending": 1, "outer_planes_before_relaxing": "Bi, O₂Se at 0.7 Å, Bi at 1.5 Å, Bi at 2.5 Å", "on_the_relaxed_bare_face": "each element's outermost atom lies at a depth of 0.0 Å for Bi, 0.4 Å for O and 0.4 Å for Se", "hse06_gap_eV": 0.86, "r2scan_rvv10_gap_without_spin_orbit_coupling_eV": 0.85, "spin_orbit_coupling_included": true, "bare_ionisation_energy_eV": 5.27, "bare_electron_affinity_eV": 4.41}, "film": {"formula": "Cu2HgSiSe4", "space_group": "Pmn2_1", "lattice_lengths_A": [8.003, 6.772, 6.574], "face": "(110)", "cells_in_the_ending": 1, "outer_planes_before_relaxing": "HgSe, CuSe at 0.4 Å, CuSe at 1.3 Å, SiSe at 1.8 Å", "on_the_relaxed_bare_face": "each element's outermost atom lies at a depth of 0.0 Å for Se, 0.7 Å for Hg, 1.0 Å for Cu and 1.7 Å for Si", "note": "The lattice lengths are the unstrained crystal's, and the bare levels the strained film's.", "hse06_gap_eV": 1.01, "r2scan_rvv10_gap_without_spin_orbit_coupling_eV": 0.31, "spin_orbit_coupling_included": true, "bare_ionisation_energy_eV": 5.46, "bare_electron_affinity_eV": 4.45}, "fit": "1 cell of Cu₂HgSiSe₄(110) on 2 of Bi₂O₂Se(112), with [001] along [11-1], in 73.6 Å² and 170 atoms; the film is strained by +4.8% and +1.9% in the plane and −3.1% along its normal", "values": {"valence_offset_eV": 0.53, "conduction_offset_eV": 0.68, "work_of_separation_J_per_m2": 0.43, "shortest_distance_across_A": 2.66, "interface_dipole_eV": 0.73, "alignment": "staggered (type II), with the lower conduction edge in Bi₂O₂Se and the higher valence edge in Cu₂HgSiSe₄"}, "standard_errors": {}, "definitions": {"valence_offset_eV": "The film's valence edge less the substrate's.", "conduction_offset_eV": "The film's conduction edge less the substrate's.", "work_of_separation_J_per_m2": "The energy to part the interface into two relaxed slabs, with the film still strained.", "shortest_distance_across_A": "The shortest distance between an atom of the substrate and one of the film.", "interface_dipole_eV": "How far joining raises the film's levels against the substrate's, from where a common vacuum level puts them."}, "search": ["the learned potential PET-MAD, with D3's dispersion, relaxed 32 placings, and has a work of separation of 0.44 J/m² for this one", "Bi₂O₂Se ends, before relaxing and in one cell of its face, in Bi, O₂Se at 0.7 Å, Bi at 1.5 Å, Bi at 2.5 Å", "Cu₂HgSiSe₄ ends, before relaxing and in one cell of its face, in HgSe, CuSe at 0.4 Å, CuSe at 1.3 Å, SiSe at 1.8 Å"], "other_endings": [], "bonding": "shortest distance across 2.66 Å (Hg–Se, the film's atom first); contacts within 1.17 times their covalent radii and 0.7 Å of both atoms' shortest: Hg–Se 1.4 per nm² at 2.66 Å, Cu–Bi 1.4 per nm² at 3.08 Å", "structure": {"cell_A": [[0.0, 6.701, 0.0], [-10.987, 0.0, 0.0], [0.0, 0.0, 60.48]], "symbols": "Bi O O Se Bi Bi O O Se Bi Bi O O Se Bi Bi O O Se Bi Bi O O Se Bi Bi O O Se Bi Bi O O Se Bi Bi O O Se Bi Bi O O Se Bi Bi O O Se Bi Bi O O Se Bi Bi O O Se Bi Bi O O Se Bi Bi O O Se Bi Bi O O Se Bi Bi O O Se Bi Bi O O Se Bi Bi O O Se Bi Hg Se Cu Se Cu Se Si Se Se Si Se Cu Se Cu Se Hg Hg Se Cu Se Cu Se Si Se Se Si Se Cu Se Cu Se Hg Hg Se Cu Se Cu Se Si Se Se Si Se Cu Se Cu Se Hg Hg Se Cu Se Cu Se Si Se Se Si Se Cu Se Cu Se Hg Hg Se Cu Se Cu Se Si Se Se Si Se Cu Se Cu Se Hg", "substrate_atoms": 90, "positions_from_the_learned_potential_A": [[-2.75, 0.8, 6.96], [-1.44, 5.79, 7.29], [-4.06, 5.79, 7.29], [-0.01, 2.23, 7.32], [-2.75, 4.15, 7.93], [-0.0, 6.31, 8.88], [-4.1, 4.52, 9.7], [-1.4, 4.52, 9.7], [-2.75, 1.18, 9.68], [-10.99, 2.85, 10.38], [-2.75, 5.12, 11.48], [-1.37, 3.41, 12.21], [-4.12, 3.41, 12.21], [-0.0, 0.05, 12.21], [-2.75, 1.69, 12.95], [-0.0, 3.99, 13.98], [-4.12, 2.28, 14.72], [-1.37, 2.28, 14.72], [-2.75, 5.63, 14.72], [-0.0, 0.57, 15.46], [-2.75, 2.87, 16.49], [-1.37, 1.15, 17.22], [-4.12, 1.15, 17.22], [-0.0, 4.5, 17.22], [-2.75, 6.14, 17.96], [-0.0, 1.74, 18.99], [-4.12, 0.03, 19.73], [-1.37, 0.03, 19.73], [-2.75, 3.38, 19.73], [0.0, 5.01, 20.47], [-2.75, 0.61, 21.5], [-1.37, 5.6, 22.24], [-4.12, 5.6, 22.24], [0.0, 2.25, 22.24], [-2.77, 3.91, 22.95], [-10.98, 6.18, 24.03], [-4.1, 4.5, 24.74], [-1.38, 4.48, 24.73], [-2.72, 1.1, 24.77], [-10.97, 2.81, 25.52], [-2.77, 4.9, 26.52], [-1.44, 3.24, 27.14], [-4.09, 3.25, 27.17], [-5.49, 0.13, 27.18], [-2.82, 1.56, 27.54], [-8.24, 0.8, 6.96], [-6.93, 5.79, 7.29], [-9.55, 5.79, 7.29], [-5.5, 2.23, 7.32], [-8.24, 4.15, 7.93], [-5.5, 6.31, 8.88], [-9.59, 4.52, 9.7], [-6.89, 4.52, 9.7], [-8.24, 1.18, 9.68], [-5.49, 2.85, 10.38], [-8.24, 5.12, 11.48], [-6.87, 3.41, 12.21], [-9.61, 3.41, 12.21], [-5.49, 0.05, 12.21], [-8.24, 1.69, 12.95], [-5.49, 3.99, 13.98], [-9.61, 2.28, 14.72], [-6.87, 2.28, 14.72], [-8.24, 5.63, 14.72], [-5.49, 0.57, 15.46], [-8.24, 2.87, 16.49], [-6.87, 1.15, 17.22], [-9.61, 1.15, 17.22], [-5.49, 4.5, 17.22], [-8.24, 6.14, 17.96], [-5.49, 1.74, 18.99], [-9.61, 0.03, 19.73], [-6.87, 0.03, 19.73], [-8.24, 3.38, 19.73], [-5.49, 5.01, 20.47], [-8.24, 0.61, 21.5], [-6.87, 5.6, 22.24], [-9.61, 5.6, 22.24], [-5.49, 2.25, 22.24], [-8.22, 3.9, 22.94], [-5.49, 6.18, 24.08], [-9.6, 4.49, 24.72], [-6.89, 4.5, 24.74], [-8.26, 1.11, 24.8], [-5.51, 2.7, 25.57], [-8.21, 4.94, 26.49], [-6.91, 3.27, 27.17], [-9.53, 3.28, 27.13], [-10.98, 6.52, 27.19], [-8.2, 1.63, 27.66], [-5.18, 1.38, 52.83], [-5.54, 5.59, 53.52], [-3.55, 4.83, 52.49], [-2.9, 2.63, 53.14], [-9.26, 1.38, 51.67], [-9.11, 5.88, 52.39], [-7.06, 5.07, 51.88], [-7.28, 2.74, 51.87], [-1.88, 6.11, 51.39], [-2.14, 1.7, 51.2], [-0.06, 2.66, 50.85], [-10.72, 5.11, 50.78], [-6.25, 5.9, 49.88], [-6.04, 1.64, 50.06], [-3.7, 2.25, 49.56], [-3.68, 4.96, 49.61], [-9.98, 1.6, 48.52], [-10.01, 5.6, 48.55], [-7.67, 4.96, 48.16], [-7.43, 2.53, 48.2], [-2.86, 1.63, 47.4], [-2.7, 5.9, 47.21], [-0.57, 5.01, 46.93], [-0.76, 2.7, 46.79], [-6.53, 6.05, 46.32], [-6.7, 1.66, 46.19], [-4.58, 2.55, 45.9], [-4.42, 4.97, 45.72], [-10.83, 5.88, 44.92], [-10.59, 1.61, 44.96], [-8.25, 2.24, 44.57], [-8.29, 4.94, 44.58], [-3.58, 1.6, 43.51], [-3.61, 5.6, 43.54], [-1.27, 4.96, 43.15], [-1.03, 2.53, 43.19], [-7.44, 1.63, 42.39], [-7.28, 5.9, 42.2], [-5.15, 5.01, 41.92], [-5.35, 2.7, 41.79], [-0.12, 6.05, 41.31], [-0.3, 1.66, 41.18], [-9.16, 2.55, 40.89], [-9.01, 4.97, 40.71], [-4.43, 5.88, 39.91], [-4.18, 1.61, 39.95], [-1.85, 2.24, 39.56], [-1.89, 4.94, 39.57], [-8.17, 1.6, 38.5], [-8.19, 5.6, 38.53], [-5.86, 4.96, 38.14], [-5.61, 2.53, 38.18], [-1.04, 1.63, 37.38], [-0.88, 5.9, 37.2], [-9.74, 5.01, 36.91], [-9.93, 2.7, 36.78], [-4.71, 6.05, 36.3], [-4.88, 1.66, 36.17], [-2.76, 2.55, 35.88], [-2.6, 4.97, 35.71], [-9.01, 5.88, 34.9], [-8.77, 1.61, 34.94], [-6.45, 2.25, 34.55], [-6.48, 4.95, 34.56], [-1.83, 1.58, 33.46], [-1.81, 5.58, 33.53], [-10.45, 4.98, 33.12], [-10.24, 2.56, 33.29], [-5.76, 1.68, 32.31], [-5.46, 5.95, 32.19], [-3.36, 5.01, 31.88], [-3.64, 2.71, 31.69], [-9.34, 6.09, 31.26], [-9.47, 1.73, 31.31], [-7.4, 2.54, 30.73], [-7.33, 4.82, 31.28], [-2.58, 5.91, 29.96], [-2.0, 1.45, 30.53], [-10.96, 2.35, 29.71], [-0.01, 4.98, 29.35]], "relaxed_positions_A": [[-2.75, 0.8, 6.96], [-1.44, 5.79, 7.29], [-4.06, 5.79, 7.29], [-0.01, 2.23, 7.32], [-2.75, 4.15, 7.93], [-0.0, 6.31, 8.88], [-4.1, 4.52, 9.7], [-1.4, 4.52, 9.7], [-2.75, 1.18, 9.68], [-10.99, 2.85, 10.38], [-2.75, 5.12, 11.48], [-1.37, 3.41, 12.21], [-4.12, 3.41, 12.21], [0.0, 0.05, 12.21], [-2.75, 1.69, 12.95], [0.0, 3.99, 13.98], [-4.12, 2.28, 14.72], [-1.37, 2.28, 14.72], [-2.75, 5.63, 14.72], [0.0, 0.57, 15.46], [-2.75, 2.87, 16.49], [-1.37, 1.15, 17.22], [-4.12, 1.15, 17.22], [0.0, 4.5, 17.22], [-2.75, 6.14, 17.96], [0.0, 1.74, 18.99], [-4.12, 0.03, 19.73], [-1.37, 0.03, 19.73], [-2.75, 3.38, 19.73], [0.0, 5.01, 20.47], [-2.75, 0.61, 21.5], [-1.37, 5.6, 22.24], [-4.12, 5.6, 22.24], [0.0, 2.25, 22.24], [-2.77, 3.92, 22.96], [-10.98, 6.18, 24.02], [-4.1, 4.5, 24.74], [-1.38, 4.48, 24.73], [-2.73, 1.1, 24.78], [-10.98, 2.81, 25.51], [-2.76, 4.91, 26.52], [-1.44, 3.25, 27.13], [-4.09, 3.26, 27.18], [-5.5, 0.14, 27.19], [-2.82, 1.59, 27.56], [-8.24, 0.8, 6.96], [-6.93, 5.79, 7.29], [-9.55, 5.79, 7.29], [-5.5, 2.23, 7.32], [-8.24, 4.15, 7.93], [-5.5, 6.31, 8.88], [-9.59, 4.52, 9.7], [-6.89, 4.52, 9.7], [-8.24, 1.18, 9.68], [-5.49, 2.85, 10.38], [-8.24, 5.12, 11.48], [-6.87, 3.41, 12.21], [-9.61, 3.41, 12.21], [-5.49, 0.05, 12.21], [-8.24, 1.69, 12.95], [-5.49, 3.99, 13.98], [-9.61, 2.28, 14.72], [-6.87, 2.28, 14.72], [-8.24, 5.63, 14.72], [-5.49, 0.57, 15.46], [-8.24, 2.87, 16.49], [-6.87, 1.15, 17.22], [-9.61, 1.15, 17.22], [-5.49, 4.5, 17.22], [-8.24, 6.14, 17.96], [-5.49, 1.74, 18.99], [-9.61, 0.03, 19.73], [-6.87, 0.03, 19.73], [-8.24, 3.38, 19.73], [-5.49, 5.01, 20.47], [-8.24, 0.61, 21.5], [-6.87, 5.6, 22.24], [-9.61, 5.6, 22.24], [-5.49, 2.25, 22.24], [-8.22, 3.92, 22.95], [-5.49, 6.17, 24.08], [-9.6, 4.49, 24.72], [-6.89, 4.5, 24.74], [-8.25, 1.1, 24.81], [-5.52, 2.71, 25.6], [-8.23, 4.95, 26.48], [-6.92, 3.28, 27.18], [-9.53, 3.28, 27.11], [-10.98, 6.53, 27.18], [-8.2, 1.65, 27.69], [-5.18, 1.36, 52.84], [-5.54, 5.58, 53.53], [-3.55, 4.82, 52.5], [-2.91, 2.62, 53.15], [-9.26, 1.37, 51.68], [-9.12, 5.86, 52.4], [-7.06, 5.05, 51.89], [-7.28, 2.72, 51.88], [-1.88, 6.09, 51.4], [-2.14, 1.69, 51.2], [-0.07, 2.65, 50.86], [-10.72, 5.09, 50.79], [-6.25, 5.88, 49.89], [-6.05, 1.62, 50.06], [-3.7, 2.23, 49.56], [-3.69, 4.94, 49.62], [-9.99, 1.58, 48.53], [-10.01, 5.59, 48.56], [-7.68, 4.94, 48.16], [-7.43, 2.52, 48.2], [-2.86, 1.61, 47.41], [-2.7, 5.89, 47.22], [-0.57, 5.0, 46.93], [-0.77, 2.68, 46.8], [-6.53, 6.03, 46.33], [-6.71, 1.64, 46.2], [-4.58, 2.54, 45.91], [-4.42, 4.95, 45.73], [-10.84, 5.86, 44.92], [-10.59, 1.59, 44.96], [-8.26, 2.23, 44.58], [-8.29, 4.92, 44.59], [-3.59, 1.58, 43.52], [-3.61, 5.59, 43.55], [-1.28, 4.94, 43.16], [-1.03, 2.52, 43.2], [-7.44, 1.61, 42.4], [-7.28, 5.89, 42.21], [-5.15, 5.0, 41.93], [-5.35, 2.68, 41.79], [-0.13, 6.03, 41.32], [-0.3, 1.64, 41.19], [-9.17, 2.54, 40.9], [-9.01, 4.95, 40.72], [-4.43, 5.86, 39.92], [-4.19, 1.59, 39.96], [-1.86, 2.23, 39.57], [-1.89, 4.92, 39.58], [-8.17, 1.58, 38.51], [-8.19, 5.59, 38.54], [-5.86, 4.94, 38.15], [-5.61, 2.52, 38.19], [-1.04, 1.61, 37.39], [-0.88, 5.89, 37.2], [-9.74, 5.0, 36.92], [-9.94, 2.68, 36.79], [-4.71, 6.03, 36.31], [-4.89, 1.64, 36.18], [-2.76, 2.54, 35.89], [-2.61, 4.95, 35.71], [-9.02, 5.86, 34.91], [-8.77, 1.59, 34.95], [-6.44, 2.24, 34.56], [-6.48, 4.94, 34.56], [-1.85, 1.58, 33.47], [-1.81, 5.57, 33.54], [-10.44, 4.98, 33.12], [-10.25, 2.55, 33.31], [-5.73, 1.67, 32.33], [-5.47, 5.94, 32.21], [-3.35, 5.01, 31.89], [-3.63, 2.7, 31.66], [-9.35, 6.08, 31.26], [-9.48, 1.72, 31.32], [-7.4, 2.53, 30.77], [-7.34, 4.81, 31.33], [-2.58, 5.89, 29.97], [-1.98, 1.44, 30.53], [-10.94, 2.34, 29.7], [-0.01, 4.98, 29.33]], "largest_force_eV_per_A": 0.022}, "notes_on_the_results": {"warnings": ["The comparison with measurements had no search of the whole zone, and took every spin–orbit shift from r²SCAN, so it doesn't test how the edges of Bi₂O₂Se and Cu₂HgSiSe₄ are found here."]}, "run_times": ["structure search with the learned potential PET-MAD and D3 (170 atoms): 353 s on 16 vCPUs (Intel Xeon).", "r²SCAN+rVV10 potentials and edges of a bulk crystal in our DFT code, 2 runs (5 to 16 atoms): 5 to 11 s each on 16 vCPUs (AMD EPYC).", "HSE06 band edges of a bulk crystal in our DFT code, 2 runs (5 to 16 atoms): 6 to 12 s each on 16 vCPUs (AMD EPYC).", "r²SCAN+rVV10 relaxation of a slab in our DFT code, 3 runs (80 to 170 atoms): 219 to 1,652 s each on 16 vCPUs (Intel Xeon).", "r²SCAN+rVV10 single point of a slab in our DFT code, 3 runs (80 to 170 atoms): 141 to 1,090 s each on 16 vCPUs (Intel Xeon).", "HSE06 band edges of Bi₂O₂Se, at listed points and over the zone, in our DFT code (5 atoms): 14 s on 16 vCPUs (AMD EPYC).", "HSE06 band edges of Bi₂O₂Se over the zone, without and with spin–orbit coupling, each started from r²SCAN, in our DFT code (5 atoms): 34 s on 16 vCPUs (Intel Xeon).", "HSE06 band edges of Cu₂HgSiSe₄, at listed points and over the zone, in our DFT code (16 atoms): 25 s on 16 vCPUs (AMD EPYC).", "HSE06 band edges of Cu₂HgSiSe₄ over the zone, without and with spin–orbit coupling, each started from r²SCAN, in our DFT code (16 atoms): 116 s on 16 vCPUs (Intel Xeon)."]}